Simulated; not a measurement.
{"series": "Ordered monolayers: R = dodecyl; bare TiC(100); 5.36 molecules per nm²", "what_changes": "the head", "about": "These values are gathered from the members' own records, and the series may have further members that aren't given here. A pair of members is compared in the methods that have both. The methods disagree on it if two put it in opposite orders, each by more than any stated margin, and it's otherwise too close to tell if one is within that margin. Signs are counted likewise. A percentage is null where the mean size is within the margin. Agreement between methods doesn't show that they're right.", "quantities": [{"quantity": "the energy of the equation, per molecule, in eV", "methods_and_checks": ["Plane-wave PAW DFT in VASP 6.6.1, at 0 K with no vibrations. rev-vdW-DF2 relaxed the structures, and r²SCAN+rVV10, optB88-vdW and BEEF-vdW are single points on those. This slab is thin: with four more planes, two layers' changes of work function moved by 0.10 and 0.06 eV (5 and 19%), and the energy moved by at most 0.05 eV (4%). These calculations missed our marks against measured monolayers, as their changes of work function are off by 69 to 87%, mostly too negative, and their energies are unchecked. A second, harder search of 55 random layers found a packing over 0.1 eV lower for 3 of them, by up to 0.3 eV (16%). It moved their changes of work function, which depend strongly on the packing, by about 0.14 eV (12%) on average, and by up to 1.6 eV."], "members": [{"member": "R–COOH → RCOO* + ½ H₂", "rev-vdW-DF2": -1.86, "r²SCAN+rVV10": -1.94, "optB88-vdW": -2.46, "BEEF-vdW": -1.33}, {"member": "R–NH₂ → RNH₂*", "rev-vdW-DF2": -1.68, "r²SCAN+rVV10": -1.78, "optB88-vdW": -2.14, "BEEF-vdW": -1.15}, {"member": "R–SH → RS* + ½ H₂", "rev-vdW-DF2": -1.6, "r²SCAN+rVV10": -1.6, "optB88-vdW": -1.96, "BEEF-vdW": -0.96}], "agreement": {"margin": 0.1, "all methods": {"on_each_member's_sign": {"agree": 3, "disagree": 0}, "on_each_pair's_order": {"agree": 2, "disagree": 0, "too_close_to_tell": 1}}, "r²SCAN+rVV10 against rev-vdW-DF2": {"on_each_member's_sign": {"agree": 3, "disagree": 0}, "on_each_pair's_order": {"agree": 2, "disagree": 0, "too_close_to_tell": 1}, "mean_difference": -0.06, "mean_absolute_difference_as_percent_of_the_mean_size": 3.5, "mean_absolute_difference_in_changes_between_members_as_percent_of_their_mean_size": 38.5}, "optB88-vdW against rev-vdW-DF2": {"on_each_member's_sign": {"agree": 3, "disagree": 0}, "on_each_pair's_order": {"agree": 2, "disagree": 0, "too_close_to_tell": 1}, "mean_difference": -0.473, "mean_absolute_difference_as_percent_of_the_mean_size": 27.6, "mean_absolute_difference_in_changes_between_members_as_percent_of_their_mean_size": 92.3}, "BEEF-vdW against rev-vdW-DF2": {"on_each_member's_sign": {"agree": 3, "disagree": 0}, "on_each_pair's_order": {"agree": 2, "disagree": 0, "too_close_to_tell": 1}, "mean_difference": 0.567, "mean_absolute_difference_as_percent_of_the_mean_size": 33.1, "mean_absolute_difference_in_changes_between_members_as_percent_of_their_mean_size": 42.3}}}, {"quantity": "the change of work function, in eV", "methods_and_checks": ["Plane-wave PAW DFT in VASP 6.6.1, at 0 K with no vibrations. rev-vdW-DF2 relaxed the structures, and r²SCAN+rVV10, optB88-vdW and BEEF-vdW are single points on those. This slab is thin: with four more planes, two layers' changes of work function moved by 0.10 and 0.06 eV (5 and 19%), and the energy moved by at most 0.05 eV (4%). These calculations missed our marks against measured monolayers, as their changes of work function are off by 69 to 87%, mostly too negative, and their energies are unchecked. A second, harder search of 55 random layers found a packing over 0.1 eV lower for 3 of them, by up to 0.3 eV (16%). It moved their changes of work function, which depend strongly on the packing, by about 0.14 eV (12%) on average, and by up to 1.6 eV."], "members": [{"member": "R–COOH → RCOO* + ½ H₂", "rev-vdW-DF2": -0.37, "r²SCAN+rVV10": -0.34, "optB88-vdW": -0.34, "BEEF-vdW": -0.2}, {"member": "R–NH₂ → RNH₂*", "rev-vdW-DF2": -2.58, "r²SCAN+rVV10": -2.63, "optB88-vdW": -2.59, "BEEF-vdW": -2.54}, {"member": "R–SH → RS* + ½ H₂", "rev-vdW-DF2": -2.12, "r²SCAN+rVV10": -2.22, "optB88-vdW": -2.09, "BEEF-vdW": -2.0}], "agreement": {"margin": 0.3, "all methods": {"on_each_member's_sign": {"agree": 2, "disagree": 0, "too_close_to_tell": 1}, "on_each_pair's_order": {"agree": 3, "disagree": 0}}, "r²SCAN+rVV10 against rev-vdW-DF2": {"on_each_member's_sign": {"agree": 3, "disagree": 0}, "on_each_pair's_order": {"agree": 3, "disagree": 0}, "mean_difference": -0.04, "mean_absolute_difference_as_percent_of_the_mean_size": 3.6, "mean_absolute_difference_in_changes_between_members_as_percent_of_their_mean_size": 5.9}, "optB88-vdW against rev-vdW-DF2": {"on_each_member's_sign": {"agree": 3, "disagree": 0}, "on_each_pair's_order": {"agree": 3, "disagree": 0}, "mean_difference": 0.0167, "mean_absolute_difference_as_percent_of_the_mean_size": 1.4, "mean_absolute_difference_in_changes_between_members_as_percent_of_their_mean_size": 1.8}, "BEEF-vdW against rev-vdW-DF2": {"on_each_member's_sign": {"agree": 2, "disagree": 0, "too_close_to_tell": 1}, "on_each_pair's_order": {"agree": 3, "disagree": 0}, "mean_difference": 0.11, "mean_absolute_difference_as_percent_of_the_mean_size": 6.5, "mean_absolute_difference_in_changes_between_members_as_percent_of_their_mean_size": 5.9}}}]}